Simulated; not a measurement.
{"property": "nucleation of a metal on a surface: a small cluster, flat against heaped", "metal": "Sn", "atoms": 6, "substrate": "Ru(0001)", "series": ["Sn clusters on Ru(0001), by the number of atoms", "Clusters of 6 atoms on Ru(0001), by the metal", "Clusters of 6 Sn atoms, by the substrate"], "slab": "The slab was cut from the bulk crystal, and its lowest 32 atoms are held. Its cell has 64 atoms.", "method": "Plane-wave PAW DFT, with a dipole correction, a 3×3 k-mesh and 0.15 eV of Gaussian smearing, from which the energies are extrapolated to none. r²SCAN+rVV10 (cutoff 450 eV) chose the structures. RPBE (420 eV) and PBEsol (420 eV) relaxed those again wherever they give a value, with no wider search. Each of these has its own lattice constant, with r²SCAN+rVV10's c/a. In the DFT code each final energy had a search for lower electronic states with collinear spins, which doesn't try every magnetic order. There is no spin–orbit, zero-point or thermal term, and no vibrations were calculated. The free atom is in each method's lowest state, which needn't be the real atom's.", "search": "The learned potentials PET-MAD-S v1.6.0 and PET-OMat-S v1.0.0 (with D3) relaxed 200 random, grown and altered starts, and any that split or came within 4.3 Å of its periodic image was dropped. r²SCAN+rVV10 at 450 eV on a 2×2 k-mesh shifted off Γ began to relax 21 of their low structures, and went on with 7, of which 3 had the full settings. A potential also chose some of the relaxations' steps, but every structure here ends on DFT's own forces (at most 0.06 eV/Å, or 0.08 in the other relaxed methods).", "definitions": "A cluster is heaped if an atom sits on top of others, or stands over 1.2 Å above one and clearly further from the slab, so an upright one counts. Any other is called flat, and can be tilted, puckered or even three-dimensional. Either may be a saddle. One under which a bond of the slab has parted counts apart, as reacted. Reactions, alloying and defects weren't searched for. But for their difference, the energies are of the lower of flat and heaped, and a positive binding is a gain.", "known_errors": "This method missed our own marks against measurements. In r²SCAN+rVV10, dimers' binding on metals had a median error of 47% (0.09 eV; always guessing the measured median gives 34%), too strong in 6 of 14, with the right sign in 10 of 11 changes over 0.1 eV. Lone atoms' binding, nearly all on metals, had a median error of 26% (0.53 eV; always guessing the measured median gives 15%), too strong in 21 of 26, with the right sign in 48 of 62 changes over 0.1 eV. Whether the flat cluster of six is the lower gave the observed wetting in 50 of 59 pairs, and wrongly said 'wets' in 9 and 'does not wet' in 0, while guessing that metals alone are wetted gets 50. No nitride, silica or passivated face was among these. A search of twice the effort from another seed, on 25 random pairs of this sort, ended over 0.1 eV lower for 8 of 129 structures and as much higher for 1 (by at most 1.2 eV, or 11% of that one's binding against free atoms). It found 6 forms that the first hadn't, and missed 3. With a denser mesh (and a metal one layer thicker) or a wider sheet, the binding per atom of 12 clusters of four against free atoms moved by at most 0.09 eV (2%). Heaped less flat moved by at most 0.11 eV (10% of its mean size), but for one case whose new search missed the lowest heap, by 2.0 eV.", "doubts": ["Some of these results are doubtful; see the notes after them."], "energies_eV": {"heaped less flat, for the whole cluster (positive if flat is lower)": {"r²SCAN+rVV10": 1.63, "RPBE": 1.27, "PBEsol": 1.54}, "binding per atom, against lone adatoms": {"r²SCAN+rVV10": 0.17, "RPBE": 0.11, "PBEsol": 0.2}, "binding of the last atom, against a lone adatom": {"r²SCAN+rVV10": 0.19, "RPBE": 0.09, "PBEsol": 0.24}, "binding per atom, against free atoms": {"r²SCAN+rVV10": 4.87, "RPBE": 3.99, "PBEsol": 4.98}, "binding against two clusters, of 4 and 2 atoms": {"r²SCAN+rVV10": 0.22, "RPBE": 0.05, "PBEsol": 0.24}, "binding against two clusters, of 3 and 3 atoms": {"r²SCAN+rVV10": 0.19, "RPBE": -0.02, "PBEsol": 0.16}}, "agreement_on_the_sign": {"heaped less flat, for the whole cluster (positive if flat is lower)": "all 3 methods agree", "binding per atom, against lone adatoms": "all 3 methods agree"}, "structures_in_r²SCAN+rVV10": {"surface_cell_ang": [[10.79, 0.0], [5.39, 9.34]], "flat": {"shape": "planar", "raised_atoms": 0, "distances_between_neighbours_ang": [3.04, 3.04, 3.04, 3.05, 3.13, 3.2, 3.2], "each_atom's_nearest_in_the_slab_ang": ["Ru 2.76, Ru 2.77, Ru 2.77", "Ru 2.65, Ru 2.80, Ru 2.94", "Ru 2.65, Ru 2.83, Ru 2.92", "Ru 2.74, Ru 2.74, Ru 2.80", "Ru 2.65, Ru 2.83, Ru 2.92", "Ru 2.65, Ru 2.80, Ru 2.93"], "heights_over_the_clean_slab's_highest_atom_but_H_ang": [2.31, 2.32, 2.32, 2.31, 2.32, 2.32], "largest_move_of_a_slab_atom_but_H_ang": 0.05, "bader_charge_e": 1.53, "atoms'_Hirshfeld_moments_muB": [0.0, 0.0, 0.0, 0.0, 0.0, 0.0], "moment_of_the_cell_muB": 0.0, "work_function_eV": 4.76, "binding_within_the_cluster_lifted_off_and_frozen_eV": 11.95, "binding_of_that_frozen_cluster_to_the_slab_eV": 17.3, "distance_to_its_periodic_image_ang": 4.7, "atoms_from_its_middle_ang": ["Sn 0.00 1.55 -0.01", "Sn -3.05 1.61 0.01", "Sn -3.04 -1.59 0.00", "Sn 0.00 -1.58 -0.01", "Sn 3.05 -1.59 0.00", "Sn 3.04 1.61 0.00"], "nearest_slab_atoms_ang": ["Ru -4.08 -2.34 -2.32", "Ru 4.08 -2.34 -2.32", "Ru -4.06 2.39 -2.31", "Ru 4.06 2.39 -2.31", "Ru 1.36 -2.32 -2.27", "Ru -1.36 -2.32 -2.27", "Ru 0.00 0.02 -2.30", "Ru -1.36 2.35 -2.28", "Ru 1.36 2.35 -2.28", "Ru 2.70 0.03 -2.29", "Ru -2.70 0.03 -2.28"]}, "heaped": {"shape": "three-dimensional", "raised_atoms": 1, "distances_between_neighbours_ang": [2.94, 2.94, 2.94, 3.12, 3.12, 3.15, 3.15, 3.41, 3.48, 3.49], "each_atom's_nearest_in_the_slab_ang": ["Ru 2.62, Ru 2.70, Ru 2.98", "Ru 2.68, Ru 2.68, Ru 2.92", "Ru 2.62, Ru 2.84, Ru 2.93", "Ru 2.62, Ru 2.70, Ru 2.98", "Ru 2.62, Ru 2.84, Ru 2.94", "Ru 4.34"], "heights_over_the_clean_slab's_highest_atom_but_H_ang": [2.26, 2.3, 2.31, 2.26, 2.31, 4.43], "largest_move_of_a_slab_atom_but_H_ang": 0.1, "bader_charge_e": 1.28, "atoms'_Hirshfeld_moments_muB": [0.0, 0.0, 0.0, 0.0, 0.0, 0.0], "moment_of_the_cell_muB": 0.0, "work_function_eV": 4.4, "binding_within_the_cluster_lifted_off_and_frozen_eV": 13.28, "binding_of_that_frozen_cluster_to_the_slab_eV": 14.34, "distance_to_its_periodic_image_ang": 4.6, "atoms_from_its_middle_ang": ["Sn 2.25 0.67 -0.39", "Sn -1.23 0.71 -0.34", "Sn 0.51 3.30 -0.34", "Sn 0.55 -2.28 -0.39", "Sn -2.60 -2.09 -0.34", "Sn 0.53 -0.30 1.79"], "nearest_slab_atoms_ang": ["Ru 1.80 -2.60 -2.66", "Ru 3.15 -0.27 -2.66", "Ru 0.40 4.49 -2.66", "Ru -3.69 -2.60 -2.66", "Ru -2.32 -0.24 -2.60", "Ru -0.95 2.13 -2.60", "Ru 1.76 2.13 -2.61", "Ru -0.97 -2.59 -2.61", "Ru 0.42 -0.24 -2.55"]}}, "lone_adatom": {"binding_against_the_free_atom_eV": {"r²SCAN+rVV10": 4.7, "RPBE": 3.87, "PBEsol": 4.78}, "in_r²SCAN+rVV10": {"each_atom's_nearest_in_the_slab_ang": ["Ru 2.69, Ru 2.69, Ru 2.69"], "heights_over_the_clean_slab's_highest_atom_but_H_ang": [2.14], "largest_move_of_a_slab_atom_but_H_ang": 0.1, "bader_charge_e": 0.36, "atoms'_Hirshfeld_moments_muB": [0.0], "moment_of_the_cell_muB": 0.0, "work_function_eV": 4.97}}, "free_atom's_unpaired_electrons": {"r²SCAN+rVV10": 2.0, "RPBE": 2.0, "PBEsol": 2.0}, "clean_slab_in_r²SCAN+rVV10": {"work_function_eV": 5.15}, "other_runs": "Those of the lone adatom, the clean slab and the other references are in this pair's record of two atoms, and each smaller cluster's in its own.", "notes_on_the_results": {"doubts": ["The program questioned the state or energy of the heaped cluster of 5 in r²SCAN+rVV10 (unconfirmed_nonmagnetic_state) and the free atom in PBEsol (fractionally_occupied_shell)."]}, "run_times": ["search for a cluster's structures on the learned potential PET-MAD-S v1.6.0 (70 atoms): 273 s on 8 vCPUs (Intel Xeon).", "search for a cluster's structures on the learned potential PET-OMat-S v1.0.0 (70 atoms): 337 s on 8 vCPUs (AMD EPYC).", "r²SCAN+rVV10 points of a first look at a cluster (first steps chosen on PET-MAD-S v1.6.0, corrected to them), in the DFT code, 10 runs (70 atoms): 73 to 173 s each on 8 vCPUs (AMD EPYC, AMD EPYC 9755, Intel Xeon).", "r²SCAN+rVV10 points of a first look at a cluster (first steps chosen on PET-OMat-S v1.0.0, corrected to them), in the DFT code, 11 runs (70 atoms): 71 to 158 s each on 8 vCPUs (AMD EPYC, AMD EPYC 9755, Intel Xeon).", "r²SCAN+rVV10 points that relax a cluster, with the search for lower states (first steps chosen on PET-MAD-S v1.6.0, corrected to them), in the DFT code, 2 runs (70 atoms): 2,289 to 2,606 s each on 16 vCPUs (Intel Xeon).", "r²SCAN+rVV10 points that relax a cluster, with the search for lower states (first steps chosen on PET-OMat-S v1.0.0, corrected to them), in the DFT code (70 atoms): 1,590 s on 16 vCPUs (Intel Xeon 6975P-C).", "RPBE points that relax a cluster, with the search for lower states (first steps chosen on PET-MAD-S v1.6.0, corrected to them), in the DFT code, 2 runs (70 atoms): 213 to 668 s each on 16 vCPUs (AMD EPYC, Intel Xeon).", "PBEsol points that relax a cluster, with the search for lower states (first steps chosen on PET-MAD-S v1.6.0, corrected to them), in the DFT code, 2 runs (70 atoms): 249 to 406 s each on 16 vCPUs (Intel Xeon).", "r²SCAN+rVV10 single points of a cluster lifted off its slab, with the search for lower states, in the DFT code, 2 runs (6 atoms): 94 to 291 s each on 8 vCPUs (AMD EPYC, AMD EPYC 9755)."]}